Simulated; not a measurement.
{"material": "P6₃/mmc Er(0001) on P-3m1 GeSb₄Te₇(0001)", "family": "metals on semiconductors and insulators", "design": {"substrate": "GeSb4Te7", "film": "Er", "fit": 1}, "method": "Our DFT code. r²SCAN+rVV10 with PAW at 480 eV and a dipole correction, on two stoichiometric slabs that meet at one interface, in vacuum. A metal's slab is about 12 Å thick, and another's about 18 to 22 Å, or less in the densest crystals. The learned potential PET-MAD, with D3, thins the strained film, relaxes each slab's far face, and searches the placings of a few stored endings. It moves a magnetic metal, and some other magnets, only as a whole, and those thin as a usual metal does. For up to three pairs of endings, DFT then relaxes up to 6 Å on each side of the interface, with the rest of the film rigid, and the same atoms of each slab alone. The values are those of the pair with the highest work of separation less the cost of its two cuts, which is the potential's less what the bare slabs gain in DFT. Band edges are the unstrained bulk crystals' in HSE06, plus spin–orbit shifts from r²SCAN in VASP where an element is as heavy as Cu (in a magnet, only with Se, Br, Te or I). They are lined up by the atoms' potentials in each slab's middle, and followed to the interface along any field there. Where a metal's carriers enter r²SCAN's own bands, they are read just behind the relaxed atoms. The crystals were relaxed once beforehand in VASP's r²SCAN+rVV10, and PET-MAD ranked their faces.", "check_against_measurements": {"summary": "The barriers were compared with published measurements on 249 pairs, whatever face was measured and with a pair's two barriers related by its measured gap, and were 0.45 eV off for electrons and 0.53 for holes (root mean square), with the largest misses on wide gaps. Their differences between two substrates under one metal beat predicting none, though for electrons only narrowly without the gaps of over 5 eV, but those between two metals on one substrate didn't: they were 0.44 eV off against 0.38, though 70% of those measured at 0.2 eV or more had the right sign. The works were compared with those of 62 pairs, mostly from liquid drops on ceramics or glass and then raised by 28% (the median by which the solid metals' calculated surface energies exceed their liquids' measured surface tensions), and were 0.76 J/m² too high on average, most of all on nitrides, SiC and diamond, and their differences were worse than predicting none (1.04 against 0.54 J/m²). The dipole is unchecked. Where two metals' barriers were calculated to differ by 0.65 eV or more, the measured difference was typically a third of that, so a ranking of metals is the calculation's, and may not hold in real contacts. The 25 electron barriers that were calculated at 0.6 eV or less, with 1.5 eV or more for holes, were 0.5 eV too low on average. About a fifth of the library was added after this comparison: most of its magnets, ordered alloys and semimetals, every crystal of over 24 atoms, and those with Pr, Nd or a noble gas. Eleven electron barriers with those metals, seven of them Cr's, were then 0.77 eV off, or 0.43 without Cr on BN, which was 2.2 eV too low. Three more were stopped unfinished.", "properties": {"electron barrier": {"bar": "missed, with an error in a change of substrate of 0.63 eV, against a bar of 0.40 and 1.31 for predicting no change", "least_change_taken_as_resolved": "0.65 eV"}, "hole barrier": {"bar": "missed, with an error in a change of substrate of 0.80 eV, against a bar of 0.40 and 1.71 for predicting no change", "least_change_taken_as_resolved": "0.8 eV"}}, "failed": {"a barrier's change between two metals on one substrate": "an error of 0.44 eV, against a bar of 0.40 and 0.38 for predicting no change", "work of separation": "an error in a change of 1.04 J/m², against a bar of 0.45 and 0.54 for predicting no change"}}, "known_limit": "Against measurements of liquid metals on crystals with a gap, this method's works of separation did worse than predicting no change. They are those of ideal, clean faces, and can be many times the measured ones, above all on diamond, SiC and nitrides. Where our DFT code holds a lanthanide's 4f shell in the core, it uses pslibrary's PAW files with an added f projector. That projector was set by agreement with VASP, so a repeat in VASP isn't wholly independent.", "no_result": "The band edges of bulk GeSb₄Te₇ couldn't be calculated, so no DFT was run on the interface. The electrons did not reach self-consistency.", "run_times": ["structure search with the learned potential PET-MAD and D3 (173 atoms): 193 s on 16 vCPUs (Intel Xeon).", "r²SCAN+rVV10 potentials and edges of a bulk crystal in our DFT code (12 atoms): 17 s on 16 vCPUs (AMD EPYC).", "HSE06 band edges of a bulk crystal in our DFT code (12 atoms): 36 s on 16 vCPUs (AMD EPYC).", "a step, with no result: 393 s on 16 vCPUs (AMD EPYC)."]}